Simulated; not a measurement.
{"material": "I-42d CdSnP₂(100) on Pnnm FeP₂(101)", "family": "junctions of semiconductors and insulators", "design": {"substrate": "FeP2", "film": "CdSnP2", "fit": 1}, "method": "One abrupt interface between two stoichiometric slabs in vacuum, at 0 K, with the film strained to the substrate. Indices are on the axes of each space group's standard setting. Each crystal was relaxed beforehand in r²SCAN+rVV10 in VASP. The learned potential PET-MAD ranked its faces and endings, and with D3 chose the arrangement, and but for magnetic metals and some other magnets set the film's thinning and inner displacements and each slab's far face, which DFT holds as they are. r²SCAN+rVV10 in our DFT code (PAW, 480 eV, dipole correction) relaxed up to 6 Å on each side of the interface, and the same atoms of each slab alone, for up to three pairs of endings. The values are those of the pair with the highest work of separation less the cost of its two cuts, which is the potential's less what the bare slabs gain in DFT. Band edges are those of the unstrained bulk crystals in HSE06, plus any spin–orbit shift from r²SCAN in VASP, lined up by the atoms' potentials in each slab's middle, and followed to the interface along any field there.", "check_against_measurements": {"summary": "The valence offsets were compared with published measurements on 103 pairs, whatever face was measured, and the conduction offsets on 40, many of them derived from measured gaps. They were 0.91 and 0.93 eV off (root mean square). Half of the valence offsets were within 0.38 eV, but 19 missed by over 1 eV, and the worst by 3.9 eV. Sorted afterwards, those with a face that is said to be made neutral by a partly filled plane, or with a warning of a field, did no better than predicting no change, and those with a gap of over 6 eV were about 1.2 eV off. The work and the dipole are unchecked. About a fifth of the library was added after this comparison: most of its magnets, ordered alloys and semimetals, every crystal of over 24 atoms, and those with Pr, Nd or a noble gas.", "properties": {"valence offset": {"bar": "missed, with a mean error in a change of 0.92 eV, against a bar of 0.35 and 1.76 for predicting no change", "least_change_taken_as_resolved": "0.95 eV"}, "conduction offset": {"bar": "missed, with a mean error in a change of 0.70 eV, against a bar of 0.35 and 1.42 for predicting no change", "least_change_taken_as_resolved": "0.95 eV"}}}, "warnings": ["Nothing tests how far the two crystals would react in time, or whether this interface could be grown. Other faces, endings or oxygen contents can give very different values."], "caution": "Some of these results are doubtful; see the notes after them.", "substrate": {"formula": "FeP2", "space_group": "Pnnm", "lattice_lengths_A": [4.918, 5.621, 2.711], "face": "(101)", "cells_in_the_ending": 1, "outer_planes_before_relaxing": "P₂, Fe₂ at 0.4 Å, P₂ at 0.8 Å, P₂ at 2.4 Å", "on_the_relaxed_bare_face": "each element's outermost atom lies at a depth of 0.0 Å for P and 0.3 Å for Fe", "hse06_gap_eV": 1.61, "r2scan_rvv10_gap_without_spin_orbit_coupling_eV": 0.68, "spin_orbit_coupling_included": false, "bare_ionisation_energy_eV": 5.75, "bare_electron_affinity_eV": 4.14}, "film": {"formula": "CdSnP2", "space_group": "I-42d", "lattice_lengths_A": [5.911, 5.911, 11.564], "face": "(100)", "cells_in_the_ending": 1, "outer_planes_before_relaxing": "P₂, Cd₂Sn₂ at 1.5 Å, P₄ at 3.0 Å (the cut goes through a plane of P₄, and leaves it partly filled, with P₂)", "on_the_relaxed_bare_face": "each element's outermost atom lies at a depth of 0.0 Å for P, 1.5 Å for Sn and 1.7 Å for Cd", "note": "The lattice lengths are the unstrained crystal's, and the bare levels the strained film's.", "hse06_gap_eV": 1.2, "r2scan_rvv10_gap_without_spin_orbit_coupling_eV": 0.82, "spin_orbit_coupling_included": true, "bare_ionisation_energy_eV": 5.42, "bare_electron_affinity_eV": 4.22}, "fit": "1 cell of CdSnP₂(100) on 2 of FeP₂(101), with [010] along [010], in 63.1 Å² and 184 atoms; the film is strained by −2.9% and −4.9% in the plane and +4.5% along its normal", "values": {"valence_offset_eV": 0.27, "conduction_offset_eV": -0.14, "work_of_separation_J_per_m2": 1.76, "shortest_distance_across_A": 2.13, "interface_dipole_eV": -0.05, "alignment": "between types I and II, as the two conduction edges are nearly level"}, "standard_errors": {}, "definitions": {"valence_offset_eV": "The film's valence edge less the substrate's.", "conduction_offset_eV": "The film's conduction edge less the substrate's.", "work_of_separation_J_per_m2": "The energy to part the interface into two relaxed slabs, with the film still strained.", "shortest_distance_across_A": "The shortest distance between an atom of the substrate and one of the film.", "interface_dipole_eV": "How far joining raises the film's levels against the substrate's, from where a common vacuum level puts them."}, "search": ["the learned potential PET-MAD, with D3's dispersion, relaxed 32 placings, and has a work of separation of 1.64 J/m² for this one", "FeP₂ ends, before relaxing and in one cell of its face, in P₂, Fe₂ at 0.4 Å, P₂ at 0.8 Å, P₂ at 2.4 Å", "CdSnP₂ ends, before relaxing and in one cell of its face, in P₂, Cd₂Sn₂ at 1.5 Å, P₄ at 3.0 Å (the cut goes through a plane of P₄, and leaves it partly filled, with P₂)"], "other_endings": [], "bonding": "shortest distance across 2.13 Å (P–P, the film's atom first); contacts within 1.17 times their covalent radii and 0.7 Å of both atoms' shortest: P–P 3.2 per nm² at 2.13–2.18 Å, P–Fe 3.2 per nm² at 2.17–2.38 Å, Sn–Fe 1.6 per nm² at 2.63 Å, Cd–Fe 3.2 per nm² at 2.70–2.87 Å, Cd–P 3.2 per nm² at 2.75–2.83 Å", "structure": {"cell_A": [[0.0, 5.621, 0.0], [-11.232, 0.0, 0.0], [0.0, 0.0, 60.48]], "symbols": "P P Fe Fe P P P P Fe Fe P P P P Fe Fe P P P P Fe Fe P P P P Fe Fe P P P P Fe Fe P P P P Fe Fe P P P P Fe Fe P P P P Fe Fe P P P P Fe Fe P P P P Fe Fe P P P P Fe Fe P P P P Fe Fe P P P P Fe Fe P P P P Fe Fe P P P P Fe Fe P P P P Fe Fe P P P P Fe Fe P P P P Fe Fe P P P P Fe Fe P P P P Cd Cd Sn Sn P P P P Cd Cd Sn Sn P P P P Cd Cd Sn Sn P P P P Cd Cd Sn Sn P P P P Cd Cd Sn Sn P P P P Cd Cd Sn Sn P P P P Cd Cd Sn Sn P P P P Cd Cd Sn Sn P P", "substrate_atoms": 120, "positions_from_the_learned_potential_A": [[-0.22, 3.59, 6.52], [-3.03, 4.85, 6.52], [-5.03, 5.57, 6.87], [-2.22, 2.87, 6.87], [-4.28, 2.06, 7.01], [-1.47, 0.76, 7.01], [-1.5, 3.54, 8.76], [-4.31, 4.9, 8.76], [-0.78, 0.01, 9.17], [-3.59, 2.8, 9.17], [-0.02, 2.06, 9.55], [-2.82, 0.75, 9.55], [-2.81, 3.55, 11.11], [-0.0, 4.89, 11.11], [-2.07, 0.0, 11.51], [-4.88, 2.81, 11.51], [-1.34, 2.08, 11.92], [-4.14, 0.73, 11.92], [-4.12, 3.55, 13.48], [-1.31, 4.89, 13.48], [-3.38, 0.0, 13.89], [-0.57, 2.81, 13.89], [-2.64, 2.08, 14.29], [-5.45, 0.73, 14.29], [-5.42, 3.55, 15.86], [-2.62, 4.89, 15.86], [-4.69, 0.0, 16.26], [-1.88, 2.81, 16.26], [-3.95, 2.08, 16.67], [-1.15, 0.73, 16.67], [-1.12, 3.55, 18.23], [-3.93, 4.89, 18.23], [-0.38, 0.0, 18.64], [-3.19, 2.81, 18.64], [-5.26, 2.08, 19.04], [-2.45, 0.73, 19.04], [-2.43, 3.55, 20.61], [-5.23, 4.89, 20.61], [-1.69, 0.0, 21.01], [-4.5, 2.81, 21.01], [-0.95, 2.08, 21.42], [-3.76, 0.73, 21.42], [-3.73, 3.55, 22.98], [-0.93, 4.89, 22.98], [-3.0, 0.0, 23.38], [-0.19, 2.81, 23.38], [-2.25, 2.08, 23.79], [-5.06, 0.73, 23.77], [-5.03, 3.55, 25.32], [-2.21, 4.88, 25.34], [-4.26, 0.0, 25.7], [-1.46, 2.82, 25.75], [-3.53, 2.1, 26.11], [-0.72, 0.71, 26.17], [-0.69, 3.54, 27.83], [-3.53, 4.91, 27.74], [-5.57, 0.01, 27.91], [-2.76, 2.8, 28.07], [-4.86, 2.08, 28.28], [-2.0, 0.79, 28.33], [-5.83, 3.59, 6.52], [-8.64, 4.85, 6.52], [-10.65, 5.57, 6.87], [-7.84, 2.87, 6.87], [-9.9, 2.06, 7.01], [-7.09, 0.76, 7.01], [-7.12, 3.54, 8.76], [-9.93, 4.9, 8.76], [-6.39, 0.01, 9.17], [-9.2, 2.8, 9.17], [-5.63, 2.06, 9.55], [-8.44, 0.75, 9.55], [-8.42, 3.55, 11.11], [-5.62, 4.89, 11.11], [-7.69, 0.0, 11.51], [-10.5, 2.81, 11.51], [-6.95, 2.08, 11.92], [-9.76, 0.73, 11.92], [-9.73, 3.55, 13.48], [-6.92, 4.89, 13.48], [-9.0, 0.0, 13.89], [-6.19, 2.81, 13.89], [-8.26, 2.08, 14.29], [-11.07, 0.73, 14.29], [-11.04, 3.55, 15.86], [-8.23, 4.89, 15.86], [-10.3, 0.0, 16.26], [-7.5, 2.81, 16.26], [-9.57, 2.08, 16.67], [-6.76, 0.73, 16.67], [-6.73, 3.55, 18.23], [-9.54, 4.89, 18.23], [-6.0, 0.0, 18.64], [-8.81, 2.81, 18.64], [-10.88, 2.08, 19.04], [-8.07, 0.73, 19.04], [-8.04, 3.55, 20.61], [-10.85, 4.89, 20.61], [-7.31, 0.0, 21.01], [-10.11, 2.81, 21.01], [-6.57, 2.08, 21.42], [-9.38, 0.73, 21.42], [-9.35, 3.55, 22.98], [-6.54, 4.89, 22.98], [-8.61, 0.0, 23.38], [-5.81, 2.81, 23.38], [-7.88, 2.08, 23.77], [-10.67, 0.72, 23.81], [-10.63, 3.54, 25.37], [-7.85, 4.87, 25.33], [-9.88, 5.61, 25.78], [-7.11, 2.81, 25.71], [-9.15, 2.07, 26.19], [-6.36, 0.73, 26.05], [-6.34, 3.58, 27.65], [-9.16, 4.84, 27.91], [-11.22, 0.01, 28.15], [-8.35, 2.78, 28.18], [-10.4, 2.03, 28.41], [-7.61, 0.74, 28.53], [-9.83, 1.88, 53.96], [-0.14, 0.31, 53.86], [-4.16, 3.32, 52.0], [-8.08, 1.31, 52.23], [-10.57, 3.84, 52.4], [-2.1, 1.4, 52.46], [-0.6, 2.45, 50.76], [-3.23, 5.33, 50.88], [-8.99, 5.05, 50.84], [-6.2, 2.34, 50.85], [-10.42, 0.92, 49.32], [-1.97, 3.84, 49.24], [-4.76, 0.91, 49.32], [-7.6, 3.75, 49.28], [-6.2, 5.17, 47.82], [-9.01, 2.37, 47.75], [-3.38, 2.36, 47.75], [-0.58, 5.17, 47.67], [-4.83, 3.76, 46.21], [-7.57, 0.97, 46.21], [-10.38, 3.77, 46.2], [-2.01, 0.96, 46.2], [-0.58, 2.36, 44.73], [-3.4, 5.18, 44.66], [-8.99, 5.17, 44.66], [-6.19, 2.36, 44.58], [-10.44, 0.95, 43.12], [-1.95, 3.78, 43.12], [-4.77, 0.96, 43.11], [-7.62, 3.77, 43.11], [-6.2, 5.17, 41.64], [-9.01, 2.37, 41.57], [-3.38, 2.36, 41.57], [-0.58, 5.17, 41.5], [-4.83, 3.76, 40.03], [-7.57, 0.97, 40.03], [-10.38, 3.77, 40.02], [-2.01, 0.96, 40.02], [-0.58, 2.36, 38.55], [-3.4, 5.18, 38.48], [-8.99, 5.17, 38.48], [-6.19, 2.36, 38.41], [-10.44, 0.95, 36.94], [-1.95, 3.78, 36.94], [-4.77, 0.96, 36.93], [-7.62, 3.77, 36.93], [-6.2, 5.17, 35.47], [-9.01, 2.37, 35.4], [-3.38, 2.36, 35.4], [-0.58, 5.17, 35.32], [-4.73, 3.87, 33.87], [-7.7, 0.82, 33.87], [-10.39, 3.75, 33.82], [-1.94, 1.01, 33.84], [-0.6, 2.44, 32.24], [-3.13, 5.1, 32.3], [-9.02, 5.06, 32.2], [-6.41, 2.52, 32.57], [-10.67, 0.67, 30.75], [-1.5, 4.11, 30.39], [-4.75, 1.12, 31.4], [-7.79, 3.42, 30.63], [-6.28, 5.37, 29.96], [-4.03, 3.05, 29.99]], "relaxed_positions_A": [[-0.22, 3.59, 6.52], [-3.03, 4.85, 6.52], [-5.03, 5.57, 6.87], [-2.22, 2.87, 6.87], [-4.28, 2.06, 7.01], [-1.47, 0.76, 7.01], [-1.5, 3.54, 8.76], [-4.31, 4.9, 8.76], [-0.78, 0.01, 9.17], [-3.59, 2.8, 9.17], [-0.02, 2.06, 9.55], [-2.82, 0.75, 9.55], [-2.81, 3.55, 11.11], [-0.0, 4.89, 11.11], [-2.07, 0.0, 11.51], [-4.88, 2.81, 11.51], [-1.34, 2.08, 11.92], [-4.14, 0.73, 11.92], [-4.12, 3.55, 13.48], [-1.31, 4.89, 13.48], [-3.38, 0.0, 13.89], [-0.57, 2.81, 13.89], [-2.64, 2.08, 14.29], [-5.45, 0.73, 14.29], [-5.42, 3.55, 15.86], [-2.62, 4.89, 15.86], [-4.69, 0.0, 16.26], [-1.88, 2.81, 16.26], [-3.95, 2.08, 16.67], [-1.15, 0.73, 16.67], [-1.12, 3.55, 18.23], [-3.93, 4.89, 18.23], [-0.38, 0.0, 18.64], [-3.19, 2.81, 18.64], [-5.26, 2.08, 19.04], [-2.45, 0.73, 19.04], [-2.43, 3.55, 20.61], [-5.23, 4.89, 20.61], [-1.69, 0.0, 21.01], [-4.5, 2.81, 21.01], [-0.95, 2.08, 21.42], [-3.76, 0.73, 21.42], [-3.73, 3.55, 22.98], [-0.93, 4.89, 22.98], [-3.0, 0.0, 23.38], [-0.19, 2.81, 23.38], [-2.26, 2.08, 23.8], [-5.07, 0.74, 23.79], [-5.05, 3.56, 25.34], [-2.24, 4.88, 25.36], [-4.28, 0.0, 25.73], [-1.49, 2.83, 25.78], [-3.57, 2.08, 26.16], [-0.76, 0.74, 26.15], [-0.79, 3.57, 27.88], [-3.6, 4.9, 27.8], [-5.65, -0.01, 27.97], [-2.82, 2.78, 28.14], [-4.95, 2.05, 28.36], [-2.05, 0.8, 28.38], [-5.83, 3.59, 6.52], [-8.64, 4.85, 6.52], [-10.65, 5.57, 6.87], [-7.84, 2.87, 6.87], [-9.9, 2.06, 7.01], [-7.09, 0.76, 7.01], [-7.12, 3.54, 8.76], [-9.93, 4.9, 8.76], [-6.39, 0.01, 9.17], [-9.2, 2.8, 9.17], [-5.63, 2.06, 9.55], [-8.44, 0.75, 9.55], [-8.42, 3.55, 11.11], [-5.62, 4.89, 11.11], [-7.69, 0.0, 11.51], [-10.5, 2.81, 11.51], [-6.95, 2.08, 11.92], [-9.76, 0.73, 11.92], [-9.73, 3.55, 13.48], [-6.92, 4.89, 13.48], [-9.0, 0.0, 13.89], [-6.19, 2.81, 13.89], [-8.26, 2.08, 14.29], [-11.07, 0.73, 14.29], [-11.04, 3.55, 15.86], [-8.23, 4.89, 15.86], [-10.3, 0.0, 16.26], [-7.5, 2.81, 16.26], [-9.57, 2.08, 16.67], [-6.76, 0.73, 16.67], [-6.73, 3.55, 18.23], [-9.54, 4.89, 18.23], [-6.0, 0.0, 18.64], [-8.81, 2.81, 18.64], [-10.88, 2.08, 19.04], [-8.07, 0.73, 19.04], [-8.04, 3.55, 20.61], [-10.85, 4.89, 20.61], [-7.31, 0.0, 21.01], [-10.11, 2.81, 21.01], [-6.57, 2.08, 21.42], [-9.38, 0.73, 21.42], [-9.35, 3.55, 22.98], [-6.54, 4.89, 22.98], [-8.61, 0.0, 23.38], [-5.81, 2.81, 23.38], [-7.88, 2.07, 23.77], [-10.68, 0.73, 23.8], [-10.66, 3.55, 25.37], [-7.87, 4.87, 25.35], [-9.91, 5.61, 25.8], [-7.15, 2.8, 25.74], [-9.18, 2.06, 26.15], [-6.4, 0.72, 26.1], [-6.39, 3.57, 27.67], [-9.23, 4.86, 27.94], [-11.28, 0.07, 28.17], [-8.45, 2.79, 28.19], [-10.45, 2.05, 28.39], [-7.69, 0.74, 28.59], [-9.91, 1.85, 54.03], [-0.22, 0.28, 53.93], [-4.23, 3.29, 52.08], [-8.16, 1.28, 52.31], [-10.64, 3.82, 52.47], [-2.17, 1.37, 52.53], [-0.68, 2.42, 50.83], [-3.3, 5.31, 50.96], [-9.06, 5.03, 50.92], [-6.27, 2.31, 50.92], [-10.5, 0.9, 49.39], [-2.05, 3.81, 49.31], [-4.83, 0.89, 49.39], [-7.67, 3.72, 49.36], [-6.27, 5.15, 47.89], [-9.09, 2.35, 47.82], [-3.45, 2.33, 47.82], [-0.65, 5.15, 47.75], [-4.9, 3.74, 46.28], [-7.64, 0.94, 46.28], [-10.46, 3.75, 46.27], [-2.08, 0.93, 46.27], [-0.65, 2.34, 44.81], [-3.47, 5.16, 44.74], [-9.07, 5.14, 44.74], [-6.27, 2.34, 44.66], [-10.52, 0.93, 43.19], [-2.02, 3.75, 43.19], [-4.84, 0.93, 43.19], [-7.7, 3.74, 43.19], [-6.27, 5.15, 41.72], [-9.09, 2.35, 41.65], [-3.45, 2.33, 41.65], [-0.65, 5.15, 41.57], [-4.9, 3.74, 40.11], [-7.64, 0.94, 40.1], [-10.46, 3.75, 40.1], [-2.08, 0.93, 40.1], [-0.65, 2.34, 38.63], [-3.47, 5.16, 38.56], [-9.07, 5.14, 38.56], [-6.27, 2.34, 38.48], [-10.52, 0.93, 37.02], [-2.02, 3.75, 37.02], [-4.84, 0.93, 37.01], [-7.7, 3.74, 37.01], [-6.27, 5.15, 35.54], [-9.09, 2.35, 35.47], [-3.45, 2.33, 35.47], [-0.65, 5.15, 35.39], [-4.82, 3.82, 33.95], [-7.79, 0.78, 33.94], [-10.46, 3.73, 33.89], [-2.02, 0.98, 33.92], [-0.64, 2.37, 32.32], [-3.23, 5.06, 32.38], [-9.11, 5.01, 32.25], [-6.52, 2.48, 32.63], [-10.79, 0.57, 30.78], [-1.64, 3.97, 30.46], [-4.85, 1.08, 31.48], [-7.84, 3.41, 30.67], [-6.37, 5.36, 30.01], [-4.16, 3.02, 30.08]], "largest_force_eV_per_A": 0.071}, "notes_on_the_results": {"known_limit": "Our DFT code often warns that a k-mesh, which is shifted off Γ, lacks the crystal's symmetry. For 107 bulk crystals with that warning, the HSE06 gaps were within 0.1 eV of VASP's. Its effect on the slabs is untested. ", "warnings": ["Alone, the slab of FeP₂ has states deep in its gap, as a face that isn't fully reconstructed does. Its bare levels, the dipole and the work may therefore be far from a real surface's, and so may the line-up where the crystals hardly bond.", "CdSnP₂'s bare levels, and so the dipole, are those of its partly filled plane, and may be far from a real surface's. So may the line-up, where the crystals hardly bond.", "The joined cell has next to no gap in r²SCAN, so the offsets depend on how the states there are filled.", "The joined cell has rearranged, moving an atom of P in CdSnP₂ by 1.3 Å, and another search could end elsewhere."]}, "run_times": ["structure search with the learned potential PET-MAD and D3 (184 atoms): 345 s on 16 vCPUs (AMD EPYC).", "r²SCAN+rVV10 potentials and edges of a bulk crystal in our DFT code, 2 runs (6 to 8 atoms): 7 to 12 s each on 16 vCPUs (AMD EPYC).", "HSE06 band edges of a bulk crystal in our DFT code, 2 runs (6 to 8 atoms): 6 to 9 s each on 16 vCPUs (AMD EPYC).", "r²SCAN+rVV10 relaxation of a slab in our DFT code, 3 runs (64 to 184 atoms): 81 to 1,564 s each on 16 vCPUs (AMD EPYC).", "r²SCAN+rVV10 single point of a slab in our DFT code, 3 runs (64 to 184 atoms): 48 to 293 s each on 16 vCPUs (AMD EPYC)."]}